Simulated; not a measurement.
{"film": "amorphous In–Ga oxide (In:Ga = 1:5)", "defect": "one added F", "series": "Added F atoms in amorphous In–Ga oxide (In:Ga = 1:5), from site to site", "method": "Plane-wave PAW DFT in our DFT code, at the one k-point (¼, ¼, ¼) and at the film's own fixed lattice. r²SCAN found the structures, with the middle of a smooth cutoff at 330 eV in the searches and then at 540 eV. HSE06, DD-PBE0 and HISS are single points at those structures, at 510 eV. DD-PBE0 has 1/ε∞ = 0.298 of exact exchange, by the film's calculated ε∞, and HISS is a double range-separated hybrid. An even number of electrons was relaxed without spin, and then tested for a lower magnetic state in r²SCAN, but not in the hybrids. \"HSE06, relaxed\" is no single point, but has each structure converged again in HSE06. At each charge DFT relaxed starting structures about the site. Where a first round of those gave a form of the wanted sort, with an even number of electrons, a learned potential proposed more. The lowest form of that sort was taken, which needn't be the lowest in the cell. Where hops were searched, it then settled, step by step, into any lower minimum that it reaches with its charge kept, either over less than 0.2 eV or, if that minimum is no hop away, by a way no higher than its lowest hop. The film wasn't annealed about it. Only the ion F⁻ was searched, between the film's atoms or in the place of an O that it pushes out. The first starts lay within about 3.5 Å of the chosen O, and were followed wherever they relaxed to. A hop moves the defect by over 1.5 Å, or changes which anions are bonded to each other. It keeps its charge all the way, and in r²SCAN has a barrier back of at least 0.15 eV. Ways on which the charge leaves for a band weren't aimed at, and don't count. A move of under 2.5 Å counts only if the ion both loses a metal and gains one. Changing places with an O was hardly searched. A hop may only cross the void that it's in, and leaving that can take several times as much, so the lowest doesn't show how mobile it is. A hop's barrier is r²SCAN's highest saddle over the start, with no zero-point energy or correction for images. Where it has several, those within 0.1 eV of that one were tested too, and some lower ones, as where its prefactor is large. Its rate adds the waiting time over any of them that lengthens the wait by a quarter or more in some method. An untested one may still be the slowest. A rate is along that one way, and counts no time in any minimum but the start. A hop's end may fall further. A single hop may be undone, so these aren't the activation energies of diffusion. Climbing-image nudged elastic bands (NEBs) ran towards the likeliest neighbouring minima. A saddle was sought at each hump, and any that converged was relaxed down both sides, until saddles, or NEBs with no hump, joined the two ends, or a few rounds had run. The lowest hops found are given, with each sort of end in turn. Rates are from harmonic transition-state theory with quantum modes and no thermal expansion, times Skodje and Truhlar's tunnelling factor for a parabolic barrier. A prefactor is one saddle's rate divided by exp(−barrier/kT), so it includes the zero-point energy, which the barrier leaves out. Every method's rate has r²SCAN's prefactor, in which any other mode within 15 cm⁻¹ of zero counts as 15. The modes are the whole cell's, at the lower cutoff. Structures and charges are r²SCAN's. A way that was still unjoined after a few rounds of NEBs was dropped, unless those put it under every joined hop, in which case more were run. In, Ga and Zn count as bonded to O, F or N within 2.65, 2.35 and 2.5 Å, and to Cl within 0.35 more. Two anions are bonded within 2.1 Å, or 2.3 with Cl. A metal's count of O leaves out an added O₂. Its bond to O is broken or made if it passes that length by 0.15 Å on both sides.", "film's_making": "The film is modelled by 8 cubic, periodic and stoichiometric cells of 180 atoms, with no surface and no hydrogen of their own. A learned potential cooled each from a melt, at 10 K/ps from 1,900 to 700 K, at no pressure. r²SCAN relaxed the cells to zero pressure, though a cube keeps a shear stress of about 1 GPa, and aged them: it put a vacancy (neutral, and +2) or a proton at each O, or a hydride beside each metal atom, relaxed, undid that and relaxed again, and kept any form that was over 0.04 eV lower with no O–O or metal–metal bond. A wider search can still find lower ones. A sputtered or ALD film isn't made so, and its structure may differ.", "known_errors": "At 14 sites of seven such defects in two compositions, r²SCAN's search was repeated with about twice the starts and paths. Two, of F and Cl in an O's place, found lower starts and hadn't ended. Of the others' 14 lowest barriers, eight stayed within 0.05 eV, and six fell, by 3 to 23%, so a lower hop is often missed. Converged again in cells four times as large, in r²SCAN at the lower cutoff, 13 barriers moved by 0.06 eV (root mean square; 4% of their mean), and one of them by about 20%. Another, which moves 26 atoms, didn't converge there. At the same structures, 94 r²SCAN barriers, none of them O₂'s, differed in VASP by 0.05 eV (root mean square; 4% of their mean), and the oxide ion's by 9%. Against the RPA at the same structures, 131 barriers of F, Cl, N₂ and the oxide ion differed by 8% in r²SCAN, 4% in HSE06, 5% in DD-PBE0 and 14% in HISS (root mean squares, over their mean of 1.3 eV). These defects' prefactors weren't tested, and nor was the harmonic approximation.", "lab_check": "We know of no measured barrier or rate that is surely this defect's, so these values are unchecked.", "cell": {"atoms": "In12 Ga60 O108", "side_Å": 12.98, "film's_density_g/cm³": 5.5}, "site": "cell 8, site 93, an O that was chosen at random, apart from its cell's others", "charges": [{"charge": "−1", "start": {"it_is": "a fluoride ion", "its_anions": [{"atom": "F", "its_metals_(and_how_many_O_each_has)": "Ga at 2.00 Å (5 O), In at 2.22 Å (5 O)", "Bader_charge_e": -0.8}]}, "search": "21 relaxations at neighbouring places, 26 NEBs and 21 saddles, some of which may be the same", "hops": [{"hop": "F moves to another place", "its_move_Å": 3.0, "its_metals": {"kept": "none", "lost": "InGa", "gained": "InGa"}, "saddles_on_the_way": 2, "film's_change": {"furthest_move": "F by 3.00 Å", "move_over_0.5_Å": "1 F, 6 O and 2 Ga", "bonds_broken": "1 In–O and 3 Ga–O", "bonds_made": "2 In–O and 6 Ga–O"}, "saddle": {"its_unstable_mode_moves_most": "F", "its_anions": [{"atom": "F", "its_metals_(and_how_many_O_each_has)": "In at 2.21 Å (5 O), Ga at 2.32 Å (5 O)", "Bader_charge_e": -0.82}], "atoms_within_3.5_Å_of_the_moving_F_xyz": "F 0.00 0.00 0.00; In -0.37 2.15 -0.37; Ga 0.08 -2.30 0.30; Ga 1.64 0.33 1.71; O 0.68 -1.26 1.92; O 1.46 -1.69 -1.07; O -2.12 1.11 -0.78; O 1.27 1.54 -1.58; Ga -2.53 -0.03 0.53; Ga 2.24 0.03 -1.29; O 0.71 2.03 1.56; O -1.84 -1.76 0.97; O -1.86 0.56 2.16; O 3.00 0.07 0.45; Ga -0.95 -0.96 2.77", "imaginary_wavenumber_cm⁻¹": 81}, "end": {"it_is": "a fluoride ion", "its_anions": [{"atom": "F", "its_metals_(and_how_many_O_each_has)": "Ga at 1.90 Å (4 O), In at 2.25 Å (5 O)", "Bader_charge_e": -0.81}]}, "end_over_the_start_eV": {"r²SCAN": 0.6, "HSE06": 0.62, "DD-PBE0": 0.64, "HISS": 0.79, "HSE06, relaxed": 0.62}, "barrier_eV": {"r²SCAN": 0.79, "HSE06": 0.88, "DD-PBE0": 0.92, "HISS": 1.03, "HSE06, relaxed": 0.88}, "barrier's_range_across_methods": {"eV": 0.24, "percent_of_their_mean": 27}, "zero-point_change_eV": -0.03, "other_saddles_that_slow_it": [{"over_r²SCAN's_highest_eV": {"r²SCAN": 0.0, "HSE06": -0.05, "DD-PBE0": -0.08, "HISS": -0.12}, "imaginary_wavenumber_cm⁻¹": 74, "zero-point_change_eV": 0.0, "prefactor_THz": {"100 °C": 0.97, "250 °C": 1.0, "400 °C": 1.0}}], "rates": {"100 °C": {"prefactor_THz": 5.2, "log10_of_the_rate_per_second": {"r²SCAN": 1.2, "HSE06": 0.5, "DD-PBE0": 0.1, "HISS": -1.3, "HSE06, relaxed": 0.5}, "range_in_decades": 2.5}, "250 °C": {"prefactor_THz": 4.6, "log10_of_the_rate_per_second": {"r²SCAN": 4.3, "HSE06": 3.8, "DD-PBE0": 3.5, "HISS": 2.6, "HSE06, relaxed": 3.8}, "range_in_decades": 1.7}, "400 °C": {"prefactor_THz": 4.4, "log10_of_the_rate_per_second": {"r²SCAN": 6.0, "HSE06": 5.6, "DD-PBE0": 5.4, "HISS": 4.7, "HSE06, relaxed": 5.6}, "range_in_decades": 1.3}}, "notes": ["Its rates count the other saddle given too, while the barrier and the prefactor beside them are those of r²SCAN's highest alone. A height over it is from single points at both saddles, as the search left them, with spin tested only at a narrow gap. Relaxed HSE06 takes HSE06's."]}, {"hop": "F moves to another place", "its_move_Å": 3.96, "its_metals": {"kept": "none", "lost": "InGa", "gained": "InGa"}, "saddles_on_the_way": 3, "film's_change": {"furthest_move": "F by 3.96 Å", "move_over_0.5_Å": "1 F and 2 O", "bonds_broken": "3 Ga–O", "bonds_made": "1 In–O and 1 Ga–O"}, "saddle": {"its_unstable_mode_moves_most": "F", "its_anions": [{"atom": "F", "its_metals_(and_how_many_O_each_has)": "Ga at 1.89 Å (4 O), Ga at 2.10 Å (5 O)", "Bader_charge_e": -0.8}], "atoms_within_3.5_Å_of_the_moving_F_xyz": "F 0.00 0.00 0.00; Ga 1.35 -1.02 0.85; Ga -1.63 0.31 -1.28; O -0.15 -1.80 1.54; O -1.17 2.01 -0.61; O 0.01 0.51 -2.42; O 2.52 -0.50 -0.50; Ga 1.79 -0.04 -2.19; Ga 0.33 2.33 -1.87; O -3.11 0.00 0.14; O -1.98 -1.44 -1.97; O 0.45 2.05 2.38; O 2.27 -0.35 2.35; Ga -0.51 -2.35 -2.52", "imaginary_wavenumber_cm⁻¹": 84}, "end": {"it_is": "a fluoride ion", "its_anions": [{"atom": "F", "its_metals_(and_how_many_O_each_has)": "Ga at 1.93 Å (4 O), In at 2.55 Å (6 O)", "Bader_charge_e": -0.82}]}, "end_over_the_start_eV": {"r²SCAN": 0.02, "HSE06": 0.12, "DD-PBE0": 0.16, "HISS": 0.24, "HSE06, relaxed": 0.12}, "barrier_eV": {"r²SCAN": 0.89, "HSE06": 0.95, "DD-PBE0": 0.99, "HISS": 1.1, "HSE06, relaxed": 0.95}, "barrier's_range_across_methods": {"eV": 0.21, "percent_of_their_mean": 22}, "zero-point_change_eV": -0.03, "rates": {"100 °C": {"prefactor_THz": 4.0, "log10_of_the_rate_per_second": {"r²SCAN": 0.5, "HSE06": -0.2, "DD-PBE0": -0.7, "HISS": -2.3, "HSE06, relaxed": -0.2}, "range_in_decades": 2.9}, "250 °C": {"prefactor_THz": 3.4, "log10_of_the_rate_per_second": {"r²SCAN": 3.9, "HSE06": 3.4, "DD-PBE0": 3.0, "HISS": 1.9, "HSE06, relaxed": 3.4}, "range_in_decades": 2.0}, "400 °C": {"prefactor_THz": 3.2, "log10_of_the_rate_per_second": {"r²SCAN": 5.8, "HSE06": 5.4, "DD-PBE0": 5.1, "HISS": 4.2, "HSE06, relaxed": 5.4}, "range_in_decades": 1.6}}}], "barriers_of_the_other_hops_that_were_found,_in_r²SCAN_at_the_lower_cutoff_eV": [0.98, 1.18, 1.18, 1.44], "notes": ["r²SCAN's search also met a minimum 0.46 eV under the start, with the defect 2.0 Å away and 3 of the atoms moved by over 0.5 Å."]}], "note_on_the_runs": "A run of rough relaxations has up to four, with the time of all and the steps of the longest.", "run_times": ["rough r²SCAN relaxations of a search, in our DFT code, 6 runs (181 atoms): 371 to 1,967 s each on 4 vCPUs (Intel Xeon).", "rough r²SCAN bands, with their saddles and descents, in our DFT code, 26 runs (181 atoms): 352 to 2,903 s each on 4 vCPUs (AMD EPYC, AMD EPYC 9755, Intel Xeon).", "r²SCAN saddle search and single point, in our DFT code, 2 runs (181 atoms): 339 to 485 s each on 8 vCPUs (Intel Xeon).", "single points in HSE06, DD-PBE0, HISS, with the search for lower states, in our DFT code, 4 runs (181 atoms): 39 to 41 s each on one H100.", "HSE06 saddle search and single point, in our DFT code, 2 runs (181 atoms): 28 to 30 s each on one H100.", "r²SCAN relaxation and single point, in our DFT code, 2 runs (181 atoms): 284 to 417 s each on 8 vCPUs (AMD EPYC 9755, Intel Xeon).", "HSE06 relaxation and single point, in our DFT code, 2 runs (181 atoms): 23 s each on one H100.", "the whole cell's rough r²SCAN force constants, by finite differences, in our DFT code, 4 runs (181 atoms): 225 to 256 s each on one H100.", "single points in r²SCAN, HSE06, DD-PBE0, HISS, with the search for lower states, in our DFT code, 2 runs (181 atoms): 53 to 62 s each on one H100."]}